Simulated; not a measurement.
{"material": "R-3c LaAlO₃(11-20) on Fm-3m PbSe(110)", "family": "junctions of semiconductors and insulators", "design": {"substrate": "PbSe", "film": "LaAlO3", "fit": 1}, "method": "One abrupt interface between two stoichiometric slabs in vacuum, at 0 K, with the film strained to the substrate. Indices are on the axes of each space group's standard setting. Each crystal was relaxed beforehand in r²SCAN+rVV10 in VASP. The learned potential PET-MAD ranked its faces and endings, and with D3 chose the arrangement, and but for magnetic metals and some other magnets set the film's thinning and inner displacements and each slab's far face, which DFT holds as they are. r²SCAN+rVV10 in our DFT code (PAW, 480 eV, dipole correction) relaxed up to 6 Å on each side of the interface, and the same atoms of each slab alone, for up to three pairs of endings. The values are those of the pair with the highest work of separation less the cost of its two cuts, which is the potential's less what the bare slabs gain in DFT. Band edges are those of the unstrained bulk crystals in HSE06, plus any spin–orbit shift, lined up by the atoms' potentials in each slab's middle, and followed to the interface along any field there. The spin–orbit shifts of PbSe are HSE06's own, on that build. They're how far the whole zone's edges move, against the mean potential, when the coupling is turned on. The spin–orbit shifts of LaAlO₃ are from r²SCAN in VASP. For LaAlO₃, VASP's first run ended with a residual of over 0.02 in its density, so the shifts are a second's, which left the kinetic energy's density unmixed.", "check_against_measurements": {"summary": "The valence offsets were compared with published measurements on 103 pairs, whatever face was measured, and the conduction offsets on 40, many of them derived from measured gaps. They were 0.91 and 0.93 eV off (root mean square). Half of the valence offsets were within 0.38 eV, but 19 missed by over 1 eV, and the worst by 3.9 eV. Sorted afterwards, those with a face that is said to be made neutral by a partly filled plane, or with a warning of a field, did no better than predicting no change, and those with a gap of over 6 eV were about 1.2 eV off. The work and the dipole are unchecked. About a fifth of the library was added after this comparison: most of its magnets, ordered alloys and semimetals, every crystal of over 24 atoms, and those with Pr, Nd or a noble gas.", "properties": {"valence offset": {"bar": "missed, with a mean error in a change of 0.92 eV, against a bar of 0.35 and 1.76 for predicting no change", "least_change_taken_as_resolved": "0.95 eV"}, "conduction offset": {"bar": "missed, with a mean error in a change of 0.70 eV, against a bar of 0.35 and 1.42 for predicting no change", "least_change_taken_as_resolved": "0.95 eV"}}}, "known_limit": "Our DFT code often warns that a k-mesh, which is shifted off Γ, lacks the crystal's symmetry. For 107 bulk crystals with that warning, the HSE06 gaps were within 0.1 eV of VASP's. Its effect on the slabs is untested.", "warnings": ["Nothing tests how far the two crystals would react in time, or whether this interface could be grown. Other faces, endings or oxygen contents can give very different values."], "caution": "Some of these results are doubtful; see the notes after them.", "substrate": {"formula": "PbSe", "space_group": "Fm-3m", "lattice_lengths_A": [6.145, 6.145, 6.145], "face": "(110)", "cells_in_the_ending": 1, "outer_planes_before_relaxing": "PbSe, PbSe at 2.2 Å", "on_the_relaxed_bare_face": "each element's outermost atom lies at a depth of 0.0 Å for Se and 0.0 Å for Pb", "hse06_gap_eV": 0.15, "r2scan_rvv10_gap_without_spin_orbit_coupling_eV": 0.57, "spin_orbit_coupling_included": true, "bare_ionisation_energy_eV": 4.62, "bare_electron_affinity_eV": 4.47}, "film": {"formula": "LaAlO3", "space_group": "R-3c", "lattice_lengths_A": [5.35, 5.35, 13.066], "face": "(11-20)", "cells_in_the_ending": 1, "outer_planes_before_relaxing": "O₂, La₂Al₂O at 1.2 Å, O at 1.4 Å, O₄ at 2.6 Å (the cut goes through a plane of O₄, and leaves it partly filled, with O₂)", "on_the_relaxed_bare_face": "each element's outermost atom lies at a depth of 0.0 Å for O, 0.9 Å for La and 1.1 Å for Al", "note": "The lattice lengths are the unstrained crystal's, and the bare levels the strained film's.", "hse06_gap_eV": 5.29, "r2scan_rvv10_gap_without_spin_orbit_coupling_eV": 4.34, "spin_orbit_coupling_included": true, "bare_ionisation_energy_eV": 7.58, "bare_electron_affinity_eV": 2.3}, "fit": "2 cells of LaAlO₃(11-20) on 3 of PbSe(110), with [2-201] along [1-1-2], in 80.1 Å² and 206 atoms; the film is strained by −0.2% and −0.5% in the plane and +0.3% along its normal", "values": {"valence_offset_eV": -2.71, "conduction_offset_eV": 2.43, "work_of_separation_J_per_m2": 0.61, "shortest_distance_across_A": 2.48, "interface_dipole_eV": 0.26, "alignment": "straddling (type I), with the lower conduction edge in PbSe and the higher valence edge in PbSe"}, "standard_errors": {}, "definitions": {"valence_offset_eV": "The film's valence edge less the substrate's.", "conduction_offset_eV": "The film's conduction edge less the substrate's.", "work_of_separation_J_per_m2": "The energy to part the interface into two relaxed slabs, with the film still strained.", "shortest_distance_across_A": "The shortest distance between an atom of the substrate and one of the film.", "interface_dipole_eV": "How far joining raises the film's levels against the substrate's, from where a common vacuum level puts them."}, "search": ["the learned potential PET-MAD, with D3's dispersion, relaxed 48 placings of 3 pairs of endings, and has a work of separation of 0.67 J/m² for this one", "PbSe ends, before relaxing and in one cell of its face, in PbSe, PbSe at 2.2 Å", "LaAlO₃ ends, before relaxing and in one cell of its face, in O₂, La₂Al₂O at 1.2 Å, O at 1.4 Å, O₄ at 2.6 Å (the cut goes through a plane of O₄, and leaves it partly filled, with O₂)"], "other_endings": ["in the same DFT with LaAlO₃ ending in O₂, La₂Al₂O at 1.4 Å, O at 1.6 Å, O₄ at 2.8 Å (the cut goes through a plane of O₄, and leaves it partly filled, with O₂), which ranks 0.07 J/m² behind: valence offset −2.73 eV, conduction offset +2.41 eV, dipole +0.31 eV and work of separation 0.62 J/m², with a bare ionisation energy of 7.66 eV for LaAlO₃ and O–Pb nearest across (its joined cell's furthest atom, of O, moved 0.58 Å)", "in the same DFT with LaAlO₃ ending in O₂, La₂Al₂O at 1.4 Å, O at 1.6 Å, O₄ at 2.8 Å (the cut goes through a plane of O₄, and leaves it partly filled, with O₂), which ranks 0.17 J/m² behind: valence offset −2.72 eV, conduction offset +2.42 eV, dipole +0.13 eV and work of separation 0.59 J/m², with a bare ionisation energy of 7.47 eV for LaAlO₃ and O–Pb nearest across (its joined cell's furthest atom, of Se, moved 0.92 Å)"], "bonding": "shortest distance across 2.48 Å (O–Pb, the film's atom first); contacts within 1.17 times their covalent radii and 0.7 Å of both atoms' shortest: La–Se 5.0 per nm² at 3.18–3.72 Å", "structure": {"cell_A": [[4.345, 6.145, 0.0], [-8.69, 6.145, 0.0], [0.0, 0.0, 56.0]], "symbols": "Pb Se Pb Se Pb Se Pb Se Pb Se Pb Se Pb Se Pb Se Pb Se Pb Se Pb Se Pb Se Pb Se Pb Se Pb Se Pb Se Pb Se Pb Se Pb Se Pb Se Pb Se Pb Se Pb Se Pb Se Pb Se Pb Se Pb Se Pb Se Pb Se Pb Se Pb Se Pb Se Pb Se O O O La La Al Al O O O O O O La La Al Al O O O O O O La La Al Al O O O O O O La La Al Al O O O O O O La La Al Al O O O O O O La La Al Al O O O O O O La La Al Al O O O O O O La La Al Al O O O O O O La La Al Al O O O O O O La La Al Al O O O O O O La La Al Al O O O O O O La La Al Al O O O O O O La La Al Al O O O O O O La La Al Al O O O", "substrate_atoms": 66, "positions_from_the_learned_potential_A": [[-4.34, 6.34, 7.17], [-4.35, 9.13, 7.13], [-2.18, 9.23, 9.07], [-2.17, 6.14, 9.1], [-4.34, 6.17, 11.48], [-4.34, 9.18, 11.48], [-2.17, 9.22, 13.56], [-2.17, 6.14, 13.56], [-4.35, 6.14, 15.73], [-4.35, 9.22, 15.73], [-2.17, 9.22, 17.91], [-2.17, 6.14, 17.91], [-4.35, 6.14, 20.08], [-4.35, 9.22, 20.08], [-2.17, 9.22, 22.25], [-2.17, 6.14, 22.25], [-4.4, 6.11, 24.36], [-4.3, 9.24, 24.42], [-2.21, 9.23, 26.64], [-2.38, 6.15, 26.65], [-4.62, 5.74, 28.94], [-4.26, 9.35, 28.51], [0.0, 0.2, 7.17], [-0.0, 2.99, 7.13], [2.17, 3.08, 9.07], [-6.52, 6.14, 9.1], [0.0, 0.03, 11.48], [0.0, 3.04, 11.48], [2.17, 3.07, 13.56], [-6.52, 6.14, 13.56], [0.0, 0.0, 15.73], [0.0, 3.07, 15.73], [2.17, 3.07, 17.91], [-6.52, 6.14, 17.91], [0.0, 0.0, 20.08], [0.0, 3.07, 20.08], [2.17, 3.07, 22.25], [-6.52, 6.14, 22.25], [4.32, 6.14, 24.42], [-0.03, 3.11, 24.38], [2.17, 3.1, 26.73], [-6.59, 6.17, 26.73], [4.23, 6.1, 28.62], [-0.03, 3.27, 28.7], [0.0, 6.34, 7.17], [-0.0, 9.13, 7.13], [-2.18, 3.08, 9.07], [2.17, 6.14, 9.1], [0.0, 6.17, 11.48], [0.0, 9.18, 11.48], [-2.17, 3.07, 13.56], [2.17, 6.14, 13.56], [0.0, 6.14, 15.73], [-4.35, 3.07, 15.73], [-2.17, 3.07, 17.91], [2.17, 6.14, 17.91], [0.0, 6.14, 20.08], [-4.35, 3.07, 20.08], [-2.17, 3.07, 22.25], [2.17, 6.14, 22.25], [-0.05, 6.12, 24.35], [-4.31, 3.09, 24.29], [-2.17, 3.08, 26.73], [2.25, 6.19, 26.62], [-0.33, 6.07, 28.52], [-4.19, 3.06, 28.99], [0.02, 4.64, 48.87], [-3.75, 2.74, 48.87], [-1.86, 8.3, 47.97], [0.31, 6.77, 47.94], [-1.86, 3.69, 47.9], [-4.96, 3.56, 47.78], [-3.11, 6.9, 47.78], [-4.03, 5.23, 47.84], [-1.76, 5.98, 46.75], [-1.97, 1.4, 46.74], [-4.18, 2.96, 46.27], [0.45, 4.42, 46.27], [-1.87, 3.69, 45.27], [-4.04, 5.23, 45.17], [-1.86, 8.3, 45.14], [-0.78, 5.22, 45.17], [-2.95, 2.16, 45.17], [0.31, 6.76, 45.08], [-1.73, 1.39, 43.94], [-1.99, 5.99, 43.94], [0.16, 4.46, 43.7], [-3.89, 2.92, 43.7], [-1.87, 8.3, 42.63], [0.31, 6.77, 42.49], [-1.87, 3.69, 42.49], [-5.12, 3.69, 42.49], [-2.95, 6.76, 42.49], [-4.04, 5.23, 42.34], [-1.76, 6.05, 41.2], [2.38, 7.48, 41.2], [0.21, 9.01, 41.09], [0.41, 4.51, 41.09], [-1.87, 3.69, 39.95], [-4.04, 5.23, 39.81], [-1.87, 8.3, 39.8], [-0.78, 5.23, 39.8], [-2.95, 2.15, 39.8], [0.31, 6.76, 39.66], [-1.76, 1.44, 38.52], [-1.96, 5.94, 38.52], [0.21, 4.41, 38.41], [-3.94, 2.97, 38.41], [-1.87, 8.3, 37.27], [0.31, 6.77, 37.13], [-1.87, 3.69, 37.12], [-5.12, 3.69, 37.12], [-2.95, 6.76, 37.12], [-4.04, 5.23, 36.97], [-1.73, 6.0, 35.88], [2.34, 7.53, 35.91], [0.18, 9.07, 35.65], [0.44, 4.46, 35.65], [-1.86, 3.69, 34.54], [-4.02, 5.23, 34.46], [-1.88, 8.31, 34.43], [-0.78, 5.23, 34.41], [-2.95, 2.16, 34.44], [0.29, 6.78, 34.32], [-1.76, 1.31, 33.34], [-1.99, 6.04, 33.28], [0.16, 4.5, 32.8], [-3.88, 2.93, 32.78], [-1.89, 8.34, 31.77], [0.35, 6.81, 31.78], [-1.84, 3.64, 31.43], [-0.91, 0.68, 31.9], [-2.79, 6.68, 31.83], [0.29, 2.11, 31.8], [-1.64, 5.92, 30.59], [2.29, 7.55, 30.71], [-4.33, 7.71, 48.87], [-8.09, 5.81, 48.87], [2.48, 5.23, 47.97], [-4.04, 9.84, 47.94], [-6.21, 6.76, 47.9], [-0.61, 0.48, 47.78], [1.23, 3.83, 47.78], [0.31, 2.15, 47.84], [-6.1, 9.05, 46.75], [-6.31, 4.48, 46.74], [-8.53, 6.03, 46.27], [-3.89, 7.49, 46.27], [-6.21, 6.76, 45.27], [0.31, 2.16, 45.17], [2.48, 5.23, 45.14], [-5.13, 8.29, 45.17], [-7.29, 5.23, 45.17], [-4.03, 9.83, 45.08], [-6.08, 4.46, 43.94], [-6.34, 9.06, 43.94], [-4.18, 7.53, 43.7], [-8.24, 6.0, 43.7], [2.48, 5.23, 42.63], [-4.04, 9.84, 42.49], [-6.21, 6.77, 42.49], [-0.78, 0.62, 42.49], [1.39, 3.69, 42.49], [0.31, 2.15, 42.34], [-6.11, 9.12, 41.2], [-1.96, 10.55, 41.2], [-4.13, 12.09, 41.09], [-3.94, 7.58, 41.09], [-6.21, 6.76, 39.95], [0.31, 2.16, 39.81], [2.48, 5.23, 39.8], [-5.12, 8.3, 39.8], [-7.3, 5.23, 39.8], [-4.04, 9.84, 39.66], [-6.11, 4.51, 38.52], [-6.31, 9.01, 38.52], [-4.13, 7.48, 38.41], [-8.28, 6.05, 38.41], [2.48, 5.23, 37.27], [-4.04, 9.84, 37.13], [-6.21, 6.77, 37.12], [-0.78, 0.62, 37.12], [1.39, 3.69, 37.12], [0.31, 2.15, 36.97], [-6.06, 9.06, 35.93], [-1.99, 10.6, 35.89], [-4.15, 12.14, 35.68], [-3.91, 7.52, 35.67], [-6.21, 6.76, 34.51], [0.28, 2.16, 34.48], [2.49, 5.22, 34.47], [-5.12, 8.32, 34.47], [-7.29, 5.2, 34.44], [-4.02, 9.82, 34.36], [-6.04, 4.43, 33.29], [-6.38, 9.13, 33.4], [-4.13, 7.58, 32.9], [-8.3, 5.91, 32.91], [2.49, 5.18, 31.8], [-4.05, 9.81, 31.65], [-6.24, 6.8, 31.85], [-5.24, 3.82, 31.75], [1.51, 3.56, 31.88], [-4.01, 5.29, 31.6], [-6.0, 8.83, 30.84], [-6.42, 4.77, 30.67]], "relaxed_positions_A": [[-4.34, 6.34, 7.17], [-4.35, 9.13, 7.13], [-2.18, 9.23, 9.07], [-2.17, 6.14, 9.1], [-4.34, 6.17, 11.48], [-4.34, 9.18, 11.48], [-2.17, 9.22, 13.56], [-2.17, 6.14, 13.56], [-4.35, 6.14, 15.73], [-4.35, 9.22, 15.73], [-2.17, 9.22, 17.91], [-2.17, 6.14, 17.91], [-4.35, 6.14, 20.08], [-4.35, 9.22, 20.08], [-2.17, 9.22, 22.25], [-2.17, 6.14, 22.25], [-4.39, 6.09, 24.33], [-4.3, 9.24, 24.4], [-2.19, 9.22, 26.62], [-2.4, 6.17, 26.64], [-4.59, 5.79, 28.88], [-4.25, 9.34, 28.49], [0.0, 0.2, 7.17], [-0.0, 2.99, 7.13], [2.17, 3.08, 9.07], [-6.52, 6.14, 9.1], [0.0, 0.03, 11.48], [0.0, 3.04, 11.48], [2.17, 3.07, 13.56], [-6.52, 6.14, 13.56], [0.0, 0.0, 15.73], [0.0, 3.07, 15.73], [2.17, 3.07, 17.91], [-6.52, 6.14, 17.91], [0.0, 0.0, 20.08], [0.0, 3.07, 20.08], [2.17, 3.07, 22.25], [-6.52, 6.14, 22.25], [4.32, 6.13, 24.38], [-0.01, 3.12, 24.37], [2.19, 3.1, 26.71], [-6.56, 6.19, 26.7], [4.27, 6.08, 28.6], [0.02, 3.3, 28.74], [0.0, 6.34, 7.17], [-0.0, 9.13, 7.13], [-2.18, 3.08, 9.07], [2.17, 6.14, 9.1], [0.0, 6.17, 11.48], [0.0, 9.18, 11.48], [-2.17, 3.07, 13.56], [2.17, 6.14, 13.56], [0.0, 6.14, 15.73], [-4.35, 3.07, 15.73], [-2.17, 3.07, 17.91], [2.17, 6.14, 17.91], [0.0, 6.14, 20.08], [-4.35, 3.07, 20.08], [-2.17, 3.07, 22.25], [2.17, 6.14, 22.25], [-0.04, 6.11, 24.33], [-4.29, 3.1, 24.33], [-2.14, 3.07, 26.75], [2.27, 6.19, 26.61], [-0.32, 6.1, 28.49], [-4.19, 3.09, 28.95], [0.01, 4.63, 48.87], [-3.75, 2.72, 48.87], [-1.87, 8.29, 47.97], [0.3, 6.75, 47.94], [-1.87, 3.68, 47.9], [-4.96, 3.54, 47.77], [-3.12, 6.88, 47.77], [-4.04, 5.21, 47.84], [-1.76, 5.96, 46.75], [-1.97, 1.39, 46.74], [-4.19, 2.94, 46.27], [0.45, 4.4, 46.27], [-1.87, 3.68, 45.27], [-4.04, 5.21, 45.16], [-1.87, 8.29, 45.14], [-0.79, 5.21, 45.17], [-2.95, 2.14, 45.17], [0.31, 6.75, 45.07], [-1.74, 1.38, 43.94], [-2.0, 5.98, 43.94], [0.16, 4.44, 43.7], [-3.9, 2.91, 43.7], [-1.87, 8.29, 42.63], [0.3, 6.75, 42.49], [-1.87, 3.68, 42.48], [-5.13, 3.68, 42.49], [-2.96, 6.75, 42.49], [-4.04, 5.21, 42.34], [-1.77, 6.03, 41.2], [2.38, 7.46, 41.2], [0.21, 9.0, 41.09], [0.4, 4.5, 41.09], [-1.87, 3.68, 39.95], [-4.04, 5.21, 39.81], [-1.87, 8.29, 39.8], [-0.78, 5.21, 39.8], [-2.96, 2.14, 39.8], [0.3, 6.75, 39.66], [-1.77, 1.43, 38.52], [-1.97, 5.93, 38.51], [0.21, 4.39, 38.41], [-3.94, 2.96, 38.41], [-1.87, 8.29, 37.27], [0.3, 6.75, 37.12], [-1.87, 3.68, 37.12], [-5.13, 3.68, 37.12], [-2.96, 6.75, 37.12], [-4.04, 5.21, 36.97], [-1.73, 5.99, 35.88], [2.32, 7.52, 35.91], [0.17, 9.05, 35.64], [0.44, 4.45, 35.64], [-1.87, 3.67, 34.54], [-4.02, 5.21, 34.44], [-1.89, 8.3, 34.42], [-0.79, 5.22, 34.4], [-2.96, 2.14, 34.43], [0.29, 6.76, 34.3], [-1.76, 1.3, 33.34], [-2.0, 6.03, 33.27], [0.15, 4.49, 32.79], [-3.89, 2.91, 32.78], [-1.9, 8.32, 31.77], [0.34, 6.78, 31.75], [-1.86, 3.62, 31.4], [-0.92, 0.68, 31.89], [-2.8, 6.66, 31.82], [0.29, 2.09, 31.8], [-1.65, 5.91, 30.58], [2.28, 7.54, 30.7], [-4.33, 7.7, 48.87], [-8.1, 5.8, 48.87], [2.48, 5.21, 47.97], [-4.04, 9.82, 47.94], [-6.21, 6.75, 47.9], [-0.62, 0.47, 47.77], [1.23, 3.81, 47.77], [0.31, 2.14, 47.84], [-6.11, 9.04, 46.75], [-6.32, 4.46, 46.74], [-8.53, 6.02, 46.27], [-3.9, 7.48, 46.27], [-6.22, 6.75, 45.27], [0.3, 2.14, 45.16], [2.48, 5.22, 45.14], [-5.13, 8.28, 45.17], [-7.3, 5.22, 45.17], [-4.04, 9.82, 45.07], [-6.08, 4.45, 43.94], [-6.34, 9.05, 43.94], [-4.19, 7.51, 43.7], [-8.24, 5.98, 43.7], [2.47, 5.21, 42.63], [-4.04, 9.82, 42.49], [-6.22, 6.75, 42.48], [-0.78, 0.6, 42.49], [1.39, 3.68, 42.49], [0.3, 2.14, 42.34], [-6.11, 9.11, 41.2], [-1.97, 10.54, 41.2], [-4.14, 12.07, 41.09], [-3.94, 7.57, 41.09], [-6.22, 6.75, 39.95], [0.3, 2.14, 39.81], [2.48, 5.22, 39.8], [-5.13, 8.29, 39.8], [-7.3, 5.21, 39.8], [-4.04, 9.82, 39.66], [-6.11, 4.5, 38.52], [-6.31, 9.0, 38.51], [-4.14, 7.46, 38.41], [-8.29, 6.03, 38.41], [2.47, 5.21, 37.27], [-4.04, 9.82, 37.12], [-6.22, 6.75, 37.12], [-0.78, 0.6, 37.12], [1.39, 3.68, 37.12], [0.3, 2.14, 36.97], [-6.06, 9.05, 35.93], [-2.0, 10.59, 35.89], [-4.17, 12.12, 35.67], [-3.92, 7.51, 35.66], [-6.22, 6.75, 34.5], [0.27, 2.15, 34.46], [2.49, 5.2, 34.45], [-5.12, 8.3, 34.45], [-7.3, 5.18, 34.43], [-4.03, 9.81, 34.35], [-6.04, 4.41, 33.28], [-6.39, 9.12, 33.39], [-4.14, 7.57, 32.88], [-8.31, 5.89, 32.9], [2.48, 5.17, 31.79], [-4.05, 9.8, 31.62], [-6.25, 6.78, 31.83], [-5.25, 3.81, 31.74], [1.51, 3.54, 31.86], [-4.03, 5.28, 31.61], [-6.0, 8.81, 30.83], [-6.44, 4.75, 30.66]], "largest_force_eV_per_A": 0.043}, "notes_on_the_results": {"warnings": ["Spin–orbit coupling may close or invert PbSe's gap, so its edges may be out by a few tenths of an eV.", "LaAlO₃'s bare levels, and so the dipole, are those of its partly filled plane, and may be far from a real surface's. So may the line-up, where the crystals hardly bond.", "The comparison with measurements had no search of the whole zone, and took every spin–orbit shift from r²SCAN, so it doesn't test how the edges of PbSe and LaAlO₃ are found here."]}, "run_times": ["structure search with the learned potential PET-MAD and D3 (206 atoms): 707 s on 16 vCPUs (AMD EPYC).", "r²SCAN+rVV10 potentials and edges of a bulk crystal in our DFT code, 2 runs (2 to 10 atoms): 4 to 9 s each on 16 vCPUs (AMD EPYC, Intel Xeon).", "HSE06 band edges of a bulk crystal in our DFT code, 2 runs (2 to 10 atoms): 6 s each on 16 vCPUs (AMD EPYC).", "r²SCAN+rVV10 relaxation of a slab in our DFT code, 7 runs (66 to 206 atoms): 52 to 638 s each on 16 vCPUs (AMD EPYC).", "r²SCAN+rVV10 single point of a slab in our DFT code, 7 runs (66 to 206 atoms): 63 to 863 s each on 16 vCPUs (AMD EPYC, Intel Xeon).", "HSE06 band edges of PbSe, at listed points and over the zone, in our DFT code (2 atoms): 9 s on 16 vCPUs (Intel Xeon).", "HSE06 band edges of PbSe over the zone, without and with spin–orbit coupling, each started from r²SCAN, in our DFT code (2 atoms): 41 s on 16 vCPUs (Intel Xeon).", "HSE06 band edges of LaAlO₃, at listed points and over the zone, in our DFT code (10 atoms): 15 s on 16 vCPUs (AMD EPYC)."]}